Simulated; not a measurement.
{"formula": "MgHf2In3", "space_group": "Cmmm", "property": "plasma frequency and Fermi velocity", "method": {"name": "r²SCAN", "program": "The DFT code and BoltzTraP2 26.3.1", "known_error": "In our tests on 28 metals, its plasma frequencies missed the measured ones by 13% in the median and were mostly too high, most of all in the magnets Fe and FeSn, at 1.7 and 2.6 times the measured."}, "notes": ["BoltzTraP2 interpolated the bands from 285 irreducible k-points. The sums over the Fermi surface are at 300 K, without spin–orbit coupling. The plasma frequency is Drude's, unscreened. All electrons are taken to have one mean free path λ, which isn't calculated. Correlations that make electrons heavier are left out."], "structure": {"cell": {"a": 4.195, "b": 13.65, "c": 4.467}, "sites": [["Mg", "2a", 0, 0, 0], ["Hf", "4j", 0, 0.1633, 0.5], ["In", "2c", 0.5, 0, 0.5], ["In", "4i", 0, 0.3301, 0]], "relaxed_in": "r²SCAN", "starting_structure": "a guess, made by putting other elements into another crystal's structure, and relaxing or resizing it with learned potentials"}, "values": {"plasma_frequency_eV": 4.42, "rms_fermi_velocity_1e5_m_per_s": 6.98, "resistivity_times_mean_free_path_1e-16_ohm_m2": 18.3, "lowest_plasma_frequency_eV": 3.93, "highest_plasma_frequency_eV": 5.13, "resistivity_times_mean_free_path_along_best_axis_1e-16_ohm_m2": 13.4, "resistivity_times_mean_free_path_along_worst_axis_1e-16_ohm_m2": 22.5}, "ground_state": {"method": "r²SCAN", "program": "dft", "energy_above_hull_meV_per_atom": 0, "magnetic_order": "none"}, "notes_on_the_results": {"notes": ["The plasma frequency is 5.13 eV along a, 4.10 along b and 3.93 along c, with a root mean square of 4.42. On their own k-mesh, these sums have 0.33 states per eV and atom at the Fermi level.", "The resistivity times λ is 13.4 × 10⁻¹⁶ Ω m² along a, 22.2 along b and 22.5 along c, with a harmonic mean of 18.3."]}, "run_times": {"this_property": ["r²SCAN single point with band energies (6 atoms, 400 k-points, bands at 116 k-points): 25 s on 4 vCPUs (AMD EPYC).", "r²SCAN single point with band energies, 2 runs (6 atoms, 400 k-points): 10 s (bands at 285 k-points) and 12 s (bands at 320 k-points) on 16 vCPUs (AMD EPYC).", "BoltzTraP2, band interpolation and Boltzmann transport, 2 runs (6 atoms, 5 bands): 6 s (285 irreducible k-points) and 7 s (116 irreducible k-points) on 4 vCPUs (Intel Xeon).", "Together these used 8.4 vCPU-minutes."]}}